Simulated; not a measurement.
{"material": "Pnma Ca₂Si(011) on I-43d Bi₄Ge₃O₁₂(110)", "family": "junctions of semiconductors and insulators", "design": {"substrate": "Bi4Ge3O12", "film": "Ca2Si", "fit": 1}, "method": "One abrupt interface between two stoichiometric slabs in vacuum, at 0 K, with the film strained to the substrate. Indices are on the axes of each space group's standard setting. Each crystal was relaxed beforehand in r²SCAN+rVV10 in VASP. The learned potential PET-MAD ranked its faces and endings, and with D3 chose the arrangement, and but for magnetic metals and some other magnets set the film's thinning and inner displacements and each slab's far face, which DFT holds as they are. r²SCAN+rVV10 in our DFT code (PAW, 480 eV, dipole correction) relaxed up to 6 Å on each side of the interface, and the same atoms of each slab alone, for up to three pairs of endings. The values are those of the pair with the highest work of separation less the cost of its two cuts, which is the potential's less what the bare slabs gain in DFT. Band edges are those of the unstrained bulk crystals in HSE06, plus any spin–orbit shift, lined up by the atoms' potentials in each slab's middle, and followed to the interface along any field there. The spin–orbit shifts of Bi₄Ge₃O₁₂ are HSE06's own, on that build. They're how far the whole zone's edges move, against the mean potential, when the coupling is turned on.", "check_against_measurements": {"summary": "The valence offsets were compared with published measurements on 103 pairs, whatever face was measured, and the conduction offsets on 40, many of them derived from measured gaps. They were 0.91 and 0.93 eV off (root mean square). Half of the valence offsets were within 0.38 eV, but 19 missed by over 1 eV, and the worst by 3.9 eV. Sorted afterwards, those with a face that is said to be made neutral by a partly filled plane, or with a warning of a field, did no better than predicting no change, and those with a gap of over 6 eV were about 1.2 eV off. The work and the dipole are unchecked. About a fifth of the library was added after this comparison: most of its magnets, ordered alloys and semimetals, every crystal of over 24 atoms, and those with Pr, Nd or a noble gas.", "properties": {"valence offset": {"bar": "missed, with a mean error in a change of 0.92 eV, against a bar of 0.35 and 1.76 for predicting no change", "least_change_taken_as_resolved": "0.95 eV"}, "conduction offset": {"bar": "missed, with a mean error in a change of 0.70 eV, against a bar of 0.35 and 1.42 for predicting no change", "least_change_taken_as_resolved": "0.95 eV"}}}, "warnings": ["Only those faces of Bi₄Ge₃O₁₂ that have small cells were tried, so it may have one of lower energy.", "Nothing tests how far the two crystals would react in time, or whether this interface could be grown. Other faces, endings or oxygen contents can give very different values."], "caution": "Some of these results are doubtful; see the notes after them.", "substrate": {"formula": "Bi4Ge3O12", "space_group": "I-43d", "lattice_lengths_A": [10.468, 10.468, 10.468], "face": "(110)", "cells_in_the_ending": 1, "outer_planes_before_relaxing": "Bi, O₂ at 0.5 Å, GeO₂ at 1.1 Å, BiO at 1.3 Å (the cut goes through a plane of Bi₂, and leaves it partly filled, with Bi)", "on_the_relaxed_bare_face": "each element's outermost atom lies at a depth of 0.0 Å for O, 0.1 Å for Bi and 1.4 Å for Ge", "hse06_gap_eV": 4.44, "r2scan_rvv10_gap_without_spin_orbit_coupling_eV": 4.15, "spin_orbit_coupling_included": true, "bare_ionisation_energy_eV": 7.29, "bare_electron_affinity_eV": 2.85}, "film": {"formula": "Ca2Si", "space_group": "Pnma", "lattice_lengths_A": [7.59, 4.809, 8.998], "face": "(011)", "cells_in_the_ending": 1, "outer_planes_before_relaxing": "Ca₂, Ca₂Si₂ at 1.1 Å, Ca₂Si₂ at 2.5 Å", "on_the_relaxed_bare_face": "each element's outermost atom lies at a depth of 0.0 Å for Ca and 1.0 Å for Si", "note": "The lattice lengths are the unstrained crystal's, and the bare levels the strained film's.", "hse06_gap_eV": 0.68, "r2scan_rvv10_gap_without_spin_orbit_coupling_eV": 0.5, "spin_orbit_coupling_included": false, "bare_ionisation_energy_eV": 2.52, "bare_electron_affinity_eV": 1.84}, "fit": "2 cells of Ca₂Si(011) on 2 of Bi₄Ge₃O₁₂(110), with [01-1] along [001], in 155.0 Å² and 334 atoms; the film is strained by +2.6% and −2.5% in the plane and −0.1% along its normal", "values": {"valence_offset_eV": 2.85, "conduction_offset_eV": -0.92, "work_of_separation_J_per_m2": 2.3, "shortest_distance_across_A": 2.18, "interface_dipole_eV": -1.92, "alignment": "straddling (type I), with the lower conduction edge in Ca₂Si and the higher valence edge in Ca₂Si"}, "standard_errors": {}, "definitions": {"valence_offset_eV": "The film's valence edge less the substrate's.", "conduction_offset_eV": "The film's conduction edge less the substrate's.", "work_of_separation_J_per_m2": "The energy to part the interface into two relaxed slabs, with the film still strained.", "shortest_distance_across_A": "The shortest distance between an atom of the substrate and one of the film.", "interface_dipole_eV": "How far joining raises the film's levels against the substrate's, from where a common vacuum level puts them."}, "search": ["the learned potential PET-MAD, with D3's dispersion, relaxed 32 placings of 2 pairs of endings, and has a work of separation of 2.14 J/m² for this one", "Bi₄Ge₃O₁₂ ends, before relaxing and in one cell of its face, in Bi, O₂ at 0.5 Å, GeO₂ at 1.1 Å, BiO at 1.3 Å (the cut goes through a plane of Bi₂, and leaves it partly filled, with Bi)", "Ca₂Si ends, before relaxing and in one cell of its face, in Ca₂, Ca₂Si₂ at 1.1 Å, Ca₂Si₂ at 2.5 Å"], "other_endings": ["in the same DFT with Bi₄Ge₃O₁₂ ending in O, Bi at 0.6 Å, O at 1.0 Å, GeO₂ at 1.7 Å (the cut goes through a plane of GeO₂, and leaves it partly filled, with O), which ranks 0.07 J/m² behind: valence offset +3.16 eV, conduction offset −0.60 eV, dipole −1.69 eV and work of separation 2.14 J/m², with a bare ionisation energy of 7.38 eV for Bi₄Ge₃O₁₂ and Si–O nearest across (its joined cell's furthest atom, of Ca, moved 2.43 Å; less sure, for next to no gap in the joined cell, a rearranged joined cell and the start of a reaction or of mixing)"], "bonding": "shortest distance across 2.18 Å (Ca–O, the film's atom first); contacts within 1.17 times their covalent radii and 0.7 Å of both atoms' shortest: Ca–O 14.2 per nm² at 2.18–2.61 Å, Si–Bi 1.9 per nm² at 2.70–2.96 Å, Ca–Ge 3.2 per nm² at 2.90–3.07 Å, Ca–Bi 3.2 per nm² at 3.11–3.51 Å", "structure": {"cell_A": [[6.044, 8.547, 0.0], [-12.087, 8.547, 0.0], [0.0, 0.0, 57.6]], "symbols": "Bi O O Ge O O Bi O O Ge O O Bi O O Ge O O Bi Bi O O Ge O O Bi O O Ge O O Bi O O Ge O O Bi Bi O O Ge O O Bi O O Ge O O Bi O O Ge O O Bi Bi O O Ge O O Bi O O Ge O O Bi O O Ge O O Bi Bi O O Ge O O Bi O O Ge O O Bi O O Ge O O Bi Bi O O Ge O O Bi O O Ge O O Bi O O Ge O O Bi Bi O O Ge O O Bi O O Ge O O Bi O O Ge O O Bi Bi O O Ge O O Bi O O Ge O O Bi O O Ge O O Bi Bi O O Ge O O Bi O O Ge O O Bi O O Ge O O Bi Bi O O Ge O O Bi O O Ge O O Bi O O Ge O O Bi Ca Ca Ca Ca Si Si Si Si Ca Ca Ca Ca Ca Ca Ca Ca Si Si Si Si Ca Ca Ca Ca Ca Ca Ca Ca Si Si Si Si Ca Ca Ca Ca Ca Ca Ca Ca Si Si Si Si Ca Ca Ca Ca Ca Ca Ca Ca Si Si Si Si Ca Ca Ca Ca Ca Ca Ca Ca Si Si Si Si Ca Ca Ca Ca Ca Ca Ca Ca Si Si Si Si Ca Ca Ca Ca Ca Ca Ca Ca Si Si Si Si Ca Ca Ca Ca Ca Ca Ca Ca Si Si Si Si Ca Ca Ca Ca Ca Ca Ca Ca Si Si Si Si Ca Ca Ca Ca Ca Ca Ca Ca Si Si Si Si Ca Ca Ca Ca Ca Ca Ca Ca Si Si Si Si Ca Ca Ca Ca", "substrate_atoms": 190, "positions_from_the_learned_potential_A": [[-7.01, 13.74, 7.13], [-8.32, 12.12, 7.33], [-1.29, 8.08, 7.1], [-0.75, 3.34, 8.06], [-0.35, 1.88, 7.35], [-5.43, 12.35, 8.09], [0.61, 7.35, 7.74], [-7.6, 9.26, 8.0], [3.97, 7.1, 7.62], [-8.3, 10.78, 8.47], [0.28, 4.64, 8.45], [-9.98, 10.58, 8.97], [-11.37, 8.97, 8.66], [-7.23, 13.98, 9.24], [2.05, 6.43, 9.61], [3.72, 6.84, 9.33], [-0.5, 7.62, 9.59], [-7.47, 11.21, 9.98], [-5.93, 12.71, 10.5], [1.54, 4.26, 10.25], [-0.16, 2.74, 10.5], [4.17, 7.86, 10.68], [-0.71, 6.9, 11.17], [-5.42, 15.05, 11.36], [0.08, 5.37, 11.45], [-7.07, 9.25, 11.44], [-5.53, 10.76, 11.84], [-7.49, 13.34, 11.87], [-0.76, 2.14, 12.06], [-0.09, 8.08, 12.3], [-0.09, 0.56, 12.46], [-7.05, 15.67, 12.67], [2.07, 4.04, 12.7], [-8.11, 10.55, 12.87], [-8.31, 12.29, 12.98], [2.93, 8.45, 13.27], [-0.56, 3.11, 13.51], [0.51, 4.98, 13.91], [-10.07, 9.25, 13.91], [-2.07, 7.38, 14.31], [-7.65, 12.73, 14.55], [2.27, 8.01, 14.83], [2.46, 6.27, 14.95], [0.56, 8.31, 15.12], [-5.54, 11.4, 15.15], [-1.61, 4.83, 15.36], [1.42, 3.81, 15.52], [-2.27, 6.41, 15.76], [-5.95, 9.01, 16.0], [-7.0, 15.06, 16.16], [3.53, 4.99, 16.37], [-10.48, 9.71, 16.4], [-3.97, 10.82, 16.57], [0.76, 2.67, 16.68], [-6.6, 11.99, 16.97], [-1.42, 6.92, 17.21], [-9.07, 8.55, 17.61], [-4.54, 8.55, 17.61], [3.12, 6.92, 18.01], [0.95, 3.44, 18.25], [-6.8, 11.22, 18.53], [-8.51, 10.82, 18.65], [-5.95, 9.71, 18.82], [-1.0, 4.99, 18.85], [0.56, 6.51, 19.06], [-10.48, 9.01, 19.22], [2.27, 6.44, 19.46], [-6.19, 12.31, 19.75], [2.93, 4.84, 19.89], [2.01, 2.85, 20.05], [5.16, 8.34, 20.29], [-2.08, 6.29, 20.31], [-2.28, 8.04, 20.34], [-0.14, 4.11, 20.79], [2.32, 7.41, 20.92], [-5.51, 9.25, 21.26], [-7.03, 13.51, 21.31], [-8.21, 11.67, 21.9], [-1.55, 8.68, 21.8], [-0.85, 3.72, 22.38], [-0.77, 2.02, 22.77], [-5.49, 12.56, 22.48], [0.51, 6.74, 22.65], [-7.46, 9.06, 22.87], [4.19, 7.41, 23.0], [-8.23, 10.57, 23.22], [0.2, 4.65, 23.58], [-10.0, 10.49, 23.49], [-11.21, 8.77, 23.9], [3.49, 5.34, 25.32], [1.68, 6.92, 24.47], [3.54, 7.17, 24.68], [-0.88, 7.57, 24.0], [-7.79, 11.22, 24.79], [-6.42, 13.19, 25.13], [-3.99, 5.19, 7.13], [0.75, 12.12, 7.33], [-10.35, 8.08, 7.1], [-3.78, 11.89, 8.06], [-3.37, 10.43, 7.35], [-2.4, 3.8, 8.09], [-8.46, 7.35, 7.74], [1.47, 9.26, 8.0], [-5.09, 7.1, 7.62], [0.76, 10.78, 8.47], [-2.74, 13.19, 8.45], [-0.92, 10.58, 8.97], [-2.3, 8.97, 8.66], [-4.21, 5.43, 9.24], [-7.02, 6.43, 9.61], [-5.35, 6.84, 9.33], [-9.56, 7.62, 9.59], [1.59, 11.21, 9.98], [-2.91, 4.17, 10.5], [-1.48, 12.8, 10.25], [-3.19, 11.29, 10.5], [-4.9, 7.86, 10.68], [-3.73, 15.45, 11.17], [-2.4, 6.5, 11.36], [-2.94, 13.92, 11.45], [2.0, 9.25, 11.44], [-2.5, 2.21, 11.84], [-4.46, 4.8, 11.87], [-3.78, 10.68, 12.06], [-9.16, 8.08, 12.3], [-3.12, 9.11, 12.46], [-4.03, 7.13, 12.67], [-0.95, 12.58, 12.7], [0.95, 10.55, 12.87], [0.76, 12.29, 12.98], [-6.14, 8.45, 13.27], [-3.58, 11.65, 13.51], [-2.52, 13.52, 13.91], [-1.0, 9.25, 13.91], [-5.09, 15.93, 14.31], [-4.63, 4.18, 14.55], [-6.8, 8.01, 14.83], [-6.6, 6.27, 14.95], [-8.51, 8.31, 15.12], [-2.52, 2.85, 15.15], [-4.63, 13.38, 15.36], [-1.61, 12.35, 15.52], [-5.29, 14.96, 15.76], [3.12, 9.01, 16.0], [-3.97, 6.51, 16.16], [-5.54, 4.99, 16.37], [-1.42, 9.71, 16.4], [-0.95, 2.28, 16.57], [-2.27, 11.22, 16.68], [-3.58, 3.44, 16.97], [-4.44, 15.47, 17.21], [-0.01, 8.55, 17.61], [4.52, 8.55, 17.61], [-5.95, 6.92, 18.01], [-2.07, 11.99, 18.25], [2.27, 11.22, 18.53], [0.56, 10.82, 18.65], [3.12, 9.71, 18.82], [-4.03, 13.54, 18.85], [-8.51, 6.51, 19.06], [-1.42, 9.01, 19.22], [-6.8, 6.43, 19.43], [-3.12, 3.82, 19.74], [-6.1, 4.88, 19.84], [-0.99, 11.44, 20.05], [-3.98, 8.27, 20.08], [-5.23, 14.77, 20.11], [-5.23, 16.51, 20.38], [-3.06, 12.97, 20.77], [-6.61, 7.42, 20.86], [3.59, 9.05, 21.62], [-4.04, 5.05, 21.24], [0.89, 11.75, 21.74], [-10.48, 8.16, 21.94], [-3.76, 12.4, 22.26], [-3.4, 10.67, 22.17], [-2.41, 4.57, 22.7], [-8.32, 6.98, 22.67], [1.76, 9.52, 23.32], [-4.66, 8.04, 22.89], [0.89, 11.04, 23.31], [-3.0, 13.24, 23.59], [-0.67, 10.56, 24.03], [-2.43, 9.34, 23.53], [-4.11, 6.93, 25.26], [-6.8, 6.51, 24.35], [-5.57, 7.95, 24.47], [-9.51, 7.56, 24.43], [-4.54, 3.63, 24.51], [-2.63, 3.05, 25.87], [3.28, 9.46, 50.5], [2.36, 3.7, 50.5], [-2.63, 4.36, 49.75], [-0.48, 9.26, 49.75], [3.01, 6.61, 49.52], [-0.25, 2.5, 49.51], [1.63, 10.92, 48.4], [-1.77, 6.91, 48.39], [0.59, 5.18, 48.31], [5.26, 8.28, 48.31], [1.77, 8.27, 47.11], [-4.3, 6.16, 47.1], [-1.88, 2.86, 46.65], [-8.19, 13.74, 46.64], [-1.12, 6.24, 45.51], [0.79, 11.31, 45.51], [4.23, 8.6, 45.36], [1.23, 4.32, 45.36], [-3.18, 4.5, 44.18], [-0.18, 8.78, 44.18], [2.16, 6.86, 44.02], [0.26, 1.79, 44.02], [2.94, 10.18, 42.94], [-2.9, 7.9, 42.94], [-0.54, 4.81, 42.36], [-6.79, 15.65, 42.36], [0.23, 8.14, 41.28], [-3.91, 4.66, 41.28], [-0.47, 1.95, 41.12], [2.57, 6.22, 41.12], [-1.84, 6.4, 39.94], [1.17, 10.68, 39.94], [3.51, 8.76, 39.78], [1.61, 3.69, 39.78], [-1.76, 3.54, 38.7], [-1.55, 9.79, 38.7], [0.8, 6.71, 38.12], [-11.49, 9.0, 38.12], [1.57, 10.04, 37.04], [-2.57, 6.56, 37.04], [0.87, 3.85, 36.89], [3.92, 8.12, 36.88], [-0.5, 8.3, 35.71], [-3.53, 4.03, 35.71], [-1.19, 2.11, 35.55], [2.95, 5.59, 35.55], [-0.42, 5.43, 34.47], [-0.21, 11.69, 34.47], [2.14, 8.61, 33.89], [-10.15, 10.9, 33.89], [-3.13, 3.39, 32.81], [-1.22, 8.46, 32.81], [2.22, 5.75, 32.65], [-0.78, 1.47, 32.65], [0.85, 10.2, 31.47], [-2.19, 5.93, 31.47], [0.17, 4.01, 31.29], [4.37, 7.38, 31.43], [0.88, 7.42, 30.18], [-4.91, 5.08, 30.22], [3.38, 10.22, 29.79], [-8.73, 12.72, 29.54], [-1.65, 5.05, 28.42], [-0.47, 10.5, 28.38], [3.59, 7.32, 28.75], [0.72, 3.07, 28.0], [-4.09, 3.47, 27.97], [-0.94, 7.73, 27.58], [1.74, 6.18, 26.83], [4.82, 8.9, 26.76], [0.55, 8.85, 25.17], [-2.11, 5.93, 24.78], [-2.77, 13.74, 50.5], [-3.69, 7.97, 50.5], [-8.68, 8.64, 49.75], [-6.53, 13.53, 49.75], [-3.03, 10.88, 49.52], [-6.29, 6.77, 49.51], [-4.41, 15.19, 48.4], [-7.81, 11.19, 48.39], [-5.45, 9.45, 48.31], [-0.78, 12.56, 48.31], [-4.27, 12.55, 47.11], [-10.34, 10.43, 47.1], [-7.92, 7.13, 46.65], [-2.15, 9.46, 46.64], [-7.16, 10.52, 45.51], [-5.25, 15.59, 45.51], [-1.81, 12.87, 45.36], [-4.81, 8.59, 45.36], [-9.23, 8.77, 44.18], [-6.22, 13.06, 44.18], [-3.88, 11.13, 44.02], [-5.78, 6.06, 44.02], [-3.11, 14.46, 42.94], [-8.94, 12.17, 42.94], [-6.59, 9.09, 42.36], [-0.75, 11.37, 42.36], [-5.82, 12.42, 41.28], [-9.95, 8.94, 41.28], [-6.51, 6.23, 41.12], [-3.47, 10.49, 41.12], [-7.88, 10.67, 39.94], [-4.88, 14.96, 39.94], [-2.54, 13.03, 39.78], [-4.44, 7.96, 39.78], [-7.81, 7.81, 38.7], [-7.6, 14.07, 38.7], [-5.24, 10.99, 38.12], [-5.45, 4.73, 38.12], [-4.48, 14.32, 37.04], [-8.61, 10.84, 37.04], [-5.17, 8.12, 36.89], [-2.13, 12.39, 36.88], [-6.54, 12.57, 35.71], [-9.58, 8.31, 35.71], [-7.24, 6.38, 35.55], [-3.09, 9.86, 35.55], [-6.47, 9.71, 34.47], [-6.25, 15.97, 34.47], [-3.9, 12.88, 33.89], [-4.11, 6.63, 33.89], [-9.18, 7.67, 32.81], [-7.27, 12.73, 32.81], [-3.83, 10.02, 32.65], [-6.83, 5.74, 32.65], [-5.2, 14.47, 31.47], [-8.24, 10.21, 31.47], [-5.97, 8.29, 31.36], [-1.88, 11.86, 31.32], [-5.21, 11.43, 30.2], [-10.88, 9.39, 30.2], [-8.32, 6.57, 29.56], [-2.9, 8.21, 29.83], [-7.43, 9.71, 26.64], [-5.68, 14.77, 28.5], [-3.06, 12.5, 28.19], [-5.7, 7.51, 28.57], [-10.45, 9.43, 27.22], [-5.36, 11.92, 27.26], [-3.76, 8.72, 26.71], [-5.44, 5.21, 25.85], [-2.96, 14.22, 25.53], [1.85, 3.69, 24.83]], "relaxed_positions_A": [[-7.01, 13.74, 7.13], [-8.32, 12.12, 7.33], [-1.29, 8.08, 7.1], [-0.75, 3.34, 8.06], [-0.35, 1.88, 7.35], [-5.43, 12.35, 8.09], [0.61, 7.35, 7.74], [-7.6, 9.26, 8.0], [3.97, 7.1, 7.62], [-8.3, 10.78, 8.47], [0.28, 4.64, 8.45], [-9.98, 10.58, 8.97], [-11.37, 8.97, 8.66], [-7.23, 13.98, 9.24], [2.05, 6.43, 9.61], [3.72, 6.84, 9.33], [-0.5, 7.62, 9.59], [-7.47, 11.21, 9.98], [-5.93, 12.71, 10.5], [1.54, 4.26, 10.25], [-0.16, 2.74, 10.5], [4.17, 7.86, 10.68], [-0.71, 6.9, 11.17], [-5.42, 15.05, 11.36], [0.08, 5.37, 11.45], [-7.07, 9.25, 11.44], [-5.53, 10.76, 11.84], [-7.49, 13.34, 11.87], [-0.76, 2.14, 12.06], [-0.09, 8.08, 12.3], [-0.09, 0.56, 12.46], [-7.05, 15.67, 12.67], [2.07, 4.04, 12.7], [-8.11, 10.55, 12.87], [-8.31, 12.29, 12.98], [2.93, 8.45, 13.27], [-0.56, 3.11, 13.51], [0.51, 4.98, 13.91], [-10.07, 9.25, 13.91], [-2.07, 7.38, 14.31], [-7.65, 12.73, 14.55], [2.27, 8.01, 14.83], [2.46, 6.27, 14.95], [0.56, 8.31, 15.12], [-5.54, 11.4, 15.15], [-1.61, 4.83, 15.36], [1.42, 3.81, 15.52], [-2.27, 6.41, 15.76], [-5.95, 9.01, 16.0], [-7.0, 15.06, 16.16], [3.53, 4.99, 16.37], [-10.48, 9.71, 16.4], [-3.97, 10.82, 16.57], [0.76, 2.67, 16.68], [-6.6, 11.99, 16.97], [-1.42, 6.92, 17.21], [-9.07, 8.55, 17.61], [-4.54, 8.55, 17.61], [3.12, 6.92, 18.01], [0.95, 3.44, 18.25], [-6.8, 11.22, 18.53], [-8.51, 10.82, 18.65], [-5.95, 9.71, 18.82], [-1.0, 4.99, 18.85], [0.56, 6.51, 19.06], [-10.48, 9.01, 19.22], [2.26, 6.45, 19.47], [-6.14, 12.34, 19.69], [2.92, 4.87, 19.86], [2.03, 2.9, 20.06], [5.11, 8.35, 20.28], [-2.04, 6.28, 20.31], [-2.24, 8.01, 20.36], [-0.08, 4.07, 20.71], [2.29, 7.45, 20.89], [-5.45, 9.3, 21.24], [-6.97, 13.57, 21.25], [-8.09, 11.71, 21.68], [-1.55, 8.67, 21.84], [-0.7, 3.61, 22.3], [-0.68, 1.91, 22.65], [-5.48, 12.71, 22.49], [0.45, 6.68, 22.83], [-7.46, 9.14, 22.75], [4.09, 7.37, 23.0], [-8.3, 10.65, 23.03], [0.26, 4.57, 23.5], [-10.09, 10.6, 23.13], [-11.27, 8.98, 23.81], [3.47, 5.35, 25.27], [1.64, 6.98, 24.64], [3.54, 7.19, 24.72], [-1.05, 7.35, 24.14], [-8.03, 11.13, 24.68], [-6.48, 13.21, 25.71], [-3.99, 5.19, 7.13], [0.75, 12.12, 7.33], [-10.35, 8.08, 7.1], [-3.78, 11.89, 8.06], [-3.37, 10.43, 7.35], [-2.4, 3.8, 8.09], [-8.46, 7.35, 7.74], [1.47, 9.26, 8.0], [-5.09, 7.1, 7.62], [0.76, 10.78, 8.47], [-2.74, 13.19, 8.45], [-0.92, 10.58, 8.97], [-2.3, 8.97, 8.66], [-4.21, 5.43, 9.24], [-7.02, 6.43, 9.61], [-5.35, 6.84, 9.33], [-9.56, 7.62, 9.59], [1.59, 11.21, 9.98], [-2.91, 4.17, 10.5], [-1.48, 12.8, 10.25], [-3.19, 11.29, 10.5], [-4.9, 7.86, 10.68], [-3.73, 15.45, 11.17], [-2.4, 6.5, 11.36], [-2.94, 13.92, 11.45], [2.0, 9.25, 11.44], [-2.5, 2.21, 11.84], [-4.46, 4.8, 11.87], [-3.78, 10.68, 12.06], [-9.16, 8.08, 12.3], [-3.12, 9.11, 12.46], [-4.03, 7.13, 12.67], [-0.95, 12.58, 12.7], [0.95, 10.55, 12.87], [0.76, 12.29, 12.98], [-6.14, 8.45, 13.27], [-3.58, 11.65, 13.51], [-2.52, 13.52, 13.91], [-1.0, 9.25, 13.91], [-5.09, 15.93, 14.31], [-4.63, 4.18, 14.55], [-6.8, 8.01, 14.83], [-6.6, 6.27, 14.95], [-8.51, 8.31, 15.12], [-2.52, 2.85, 15.15], [-4.63, 13.38, 15.36], [-1.61, 12.35, 15.52], [-5.29, 14.96, 15.76], [3.12, 9.01, 16.0], [-3.97, 6.51, 16.16], [-5.54, 4.99, 16.37], [-1.42, 9.71, 16.4], [-0.95, 2.28, 16.57], [-2.27, 11.22, 16.68], [-3.58, 3.44, 16.97], [-4.44, 15.47, 17.21], [-0.01, 8.55, 17.61], [4.52, 8.55, 17.61], [-5.95, 6.92, 18.01], [-2.07, 11.99, 18.25], [2.27, 11.22, 18.53], [0.56, 10.82, 18.65], [3.12, 9.71, 18.82], [-4.03, 13.54, 18.85], [-8.51, 6.51, 19.06], [-1.42, 9.01, 19.22], [-6.8, 6.43, 19.46], [-3.16, 3.88, 19.66], [-6.14, 4.86, 19.9], [-1.0, 11.38, 20.06], [-3.94, 8.3, 20.05], [-5.26, 14.81, 20.06], [-5.28, 16.54, 20.36], [-3.08, 12.98, 20.75], [-6.56, 7.46, 20.86], [3.53, 9.02, 21.67], [-4.06, 4.88, 21.3], [1.0, 11.47, 21.56], [-10.57, 8.13, 21.95], [-3.76, 12.5, 22.31], [-3.43, 10.77, 22.32], [-2.28, 4.34, 22.52], [-8.32, 7.07, 22.64], [1.88, 9.63, 23.59], [-4.49, 8.12, 22.82], [0.98, 11.1, 23.29], [-2.97, 13.43, 23.58], [-0.59, 10.62, 24.02], [-2.43, 9.35, 23.59], [-4.19, 6.88, 25.18], [-6.76, 6.75, 24.15], [-5.42, 8.03, 24.4], [-9.37, 7.85, 24.49], [-4.58, 4.1, 23.95], [-2.19, 3.19, 26.6], [3.18, 9.41, 50.69], [2.26, 3.65, 50.69], [-2.73, 4.31, 49.94], [-0.58, 9.21, 49.94], [2.91, 6.56, 49.71], [-0.34, 2.45, 49.71], [1.54, 10.87, 48.59], [-1.86, 6.86, 48.59], [0.49, 5.13, 48.5], [5.17, 8.24, 48.51], [1.67, 8.22, 47.3], [-4.4, 6.11, 47.3], [-1.97, 2.81, 46.84], [-8.29, 13.69, 46.83], [-1.22, 6.19, 45.71], [0.69, 11.26, 45.71], [4.13, 8.55, 45.55], [1.13, 4.27, 45.55], [-3.28, 4.45, 44.37], [-0.27, 8.73, 44.37], [2.07, 6.81, 44.21], [0.17, 1.74, 44.21], [2.84, 10.13, 43.13], [-2.99, 7.85, 43.13], [-0.64, 4.76, 42.55], [-6.89, 15.6, 42.55], [0.13, 8.09, 41.47], [-4.01, 4.61, 41.47], [-0.57, 1.9, 41.31], [2.48, 6.17, 41.31], [-1.94, 6.35, 40.14], [1.07, 10.63, 40.13], [3.41, 8.71, 39.97], [1.51, 3.64, 39.98], [-1.86, 3.49, 38.89], [-1.65, 9.75, 38.89], [0.7, 6.66, 38.32], [-11.59, 8.95, 38.32], [1.47, 9.99, 37.24], [-2.67, 6.51, 37.24], [0.78, 3.8, 37.08], [3.82, 8.07, 37.08], [-0.6, 8.25, 35.9], [-3.63, 3.98, 35.9], [-1.29, 2.06, 35.74], [2.85, 5.54, 35.74], [-0.52, 5.39, 34.66], [-0.31, 11.64, 34.66], [2.04, 8.56, 34.08], [-10.25, 10.85, 34.08], [-3.23, 3.34, 33.0], [-1.32, 8.41, 33.0], [2.12, 5.7, 32.84], [-0.88, 1.42, 32.84], [0.75, 10.15, 31.66], [-2.29, 5.88, 31.66], [0.13, 3.97, 31.4], [4.17, 7.37, 31.54], [0.84, 7.45, 30.28], [-4.98, 4.75, 30.76], [3.02, 10.35, 29.57], [-8.73, 11.82, 29.12], [-1.96, 5.47, 28.7], [-0.84, 10.9, 28.21], [3.51, 7.46, 28.8], [0.29, 3.27, 28.2], [-4.55, 4.07, 27.96], [-0.98, 8.03, 27.8], [1.67, 6.22, 26.94], [4.99, 8.8, 26.78], [0.45, 8.87, 25.24], [-2.51, 5.56, 24.46], [-2.86, 13.69, 50.69], [-3.78, 7.92, 50.69], [-8.77, 8.59, 49.94], [-6.63, 13.48, 49.94], [-3.13, 10.83, 49.71], [-6.39, 6.72, 49.71], [-4.51, 15.14, 48.59], [-7.91, 11.14, 48.59], [-5.55, 9.4, 48.5], [-0.88, 12.51, 48.51], [-4.37, 12.5, 47.3], [-10.44, 10.38, 47.3], [-8.02, 7.08, 46.84], [-2.25, 9.41, 46.83], [-7.26, 10.47, 45.71], [-5.35, 15.54, 45.71], [-1.91, 12.82, 45.55], [-4.91, 8.54, 45.55], [-9.32, 8.72, 44.37], [-6.32, 13.01, 44.37], [-3.98, 11.08, 44.21], [-5.88, 6.01, 44.21], [-3.21, 14.41, 43.13], [-9.04, 12.12, 43.13], [-6.68, 9.04, 42.55], [-0.85, 11.32, 42.55], [-5.92, 12.37, 41.47], [-10.05, 8.89, 41.47], [-6.61, 6.18, 41.31], [-3.57, 10.44, 41.31], [-7.98, 10.62, 40.14], [-4.98, 14.91, 40.13], [-2.63, 12.98, 39.97], [-4.54, 7.91, 39.98], [-7.91, 7.76, 38.89], [-7.7, 14.02, 38.89], [-5.34, 10.94, 38.32], [-5.55, 4.68, 38.32], [-4.57, 14.27, 37.24], [-8.71, 10.79, 37.24], [-5.27, 8.07, 37.08], [-2.22, 12.34, 37.08], [-6.64, 12.52, 35.9], [-9.68, 8.26, 35.9], [-7.34, 6.33, 35.74], [-3.19, 9.81, 35.74], [-6.56, 9.66, 34.66], [-6.35, 15.92, 34.66], [-4.0, 12.84, 34.08], [-4.21, 6.58, 34.08], [-9.27, 7.62, 33.0], [-7.37, 12.69, 33.0], [-3.92, 9.97, 32.84], [-6.93, 5.69, 32.84], [-5.3, 14.42, 31.66], [-8.33, 10.16, 31.66], [-6.09, 8.11, 31.27], [-1.92, 11.75, 31.57], [-5.34, 11.5, 30.62], [-11.14, 9.2, 30.33], [-8.52, 6.14, 29.6], [-2.8, 8.39, 30.12], [-7.89, 9.24, 25.82], [-6.02, 14.43, 28.75], [-3.69, 12.3, 28.08], [-5.59, 6.35, 28.42], [-10.47, 10.09, 27.23], [-5.92, 11.49, 27.72], [-3.92, 8.35, 26.85], [-5.75, 5.18, 25.43], [-3.48, 14.37, 25.49], [1.98, 3.62, 24.87]], "largest_force_eV_per_A": 0.077}, "notes_on_the_results": {"warnings": ["Bi₄Ge₃O₁₂'s bare levels, and so the dipole, are those of its partly filled plane, and may be far from a real surface's. So may the line-up, where the crystals hardly bond.", "The joined cell has next to no gap in r²SCAN, so the offsets depend on how the states there are filled.", "The joined cell has rearranged, moving an atom of Bi in Bi₄Ge₃O₁₂ by 2.1 Å and an atom of Ca in Ca₂Si by 3.0 Å, and another search could end elsewhere.", "The crystals have begun to react or mix, and the values include that. These atoms have lost at least half of their shortest bonds to their own crystal, and are bonded to the other: 1 Bi of Bi₄Ge₃O₁₂ (from O to Si) and 2 Ca of Ca₂Si (from Si to O).", "Alone, the slab of Bi₄Ge₃O₁₂ has rearranged, moving an atom of Ge by 1.2 Å. Its bare levels are that slab's, and the work is measured against it.", "The comparison with measurements had no search of the whole zone, and took every spin–orbit shift from r²SCAN, so it doesn't test how the edges of Bi₄Ge₃O₁₂ are found here."]}, "run_times": ["structure search with the learned potential PET-MAD and D3 (334 atoms): 1,859 s on 16 vCPUs (AMD EPYC).", "r²SCAN+rVV10 potentials and edges of a bulk crystal in our DFT code, 2 runs (12 to 38 atoms): 7 to 28 s each on 16 vCPUs (AMD EPYC).", "HSE06 band edges of a bulk crystal in our DFT code (38 atoms): 45 s on 60 vCPUs (AMD EPYC).", "HSE06 band edges of a bulk crystal in our DFT code (12 atoms): 19 s on 16 vCPUs (Intel Xeon).", "r²SCAN+rVV10 relaxation of a slab in our DFT code, 3 runs (334 atoms): 1,765 to 4,076 s each on 60 vCPUs (Intel Xeon).", "r²SCAN+rVV10 single point of a slab in our DFT code, 2 runs (334 atoms): 301 to 372 s each on 60 vCPUs (Intel Xeon).", "r²SCAN+rVV10 relaxation of a slab in our DFT code, 3 runs (144 to 190 atoms): 247 to 691 s each on 16 vCPUs (AMD EPYC, Intel Xeon).", "r²SCAN+rVV10 single point of a slab in our DFT code, 3 runs (144 to 190 atoms): 116 to 355 s each on 16 vCPUs (Intel Xeon).", "HSE06 band edges of Bi₄Ge₃O₁₂, at listed points and over the zone, in our DFT code (38 atoms): 43 s on 16 vCPUs (AMD EPYC).", "HSE06 band edges of Bi₄Ge₃O₁₂ over the zone, without and with spin–orbit coupling, each started from r²SCAN, in our DFT code (38 atoms): 4,048 s on 16 vCPUs (Intel Xeon).", "HSE06 band edges of Ca₂Si, at listed points and over the zone, in our DFT code (12 atoms): 16 s on 16 vCPUs (Intel Xeon)."]}